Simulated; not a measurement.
{"series": "On bare CoO(100), a reagent converts the oxide: one Co atom leaves with Cl ligands, and the rest of the reagent stays", "what_changes": "the reagent", "about": "These values are gathered from the members' own records, and the series may have further members that aren't given here. A pair of members is compared in the methods that have both. The methods disagree on it if two put it in opposite orders, each by more than any stated margin, and it's otherwise too close to tell if one is within that margin. Signs are counted likewise. A percentage is null where the mean size is within the margin. Agreement between methods doesn't show that they're right.", "quantities": [{"quantity": "the energy of the conversion, in eV", "methods_and_checks": ["A model of a step in thermal atomic layer etching. Materials and reagents are varied systematically, so this pair needn't be a known or workable etch. Each value is the energy of its equation's right side less the left, so a large positive one is a very unfavourable step. What isn't in square brackets is a gas. Each gas is the one written molecule, though some would condense or form dimers, as those of Al and Ga do strongly. A conversion counts from the free reagent and the bare surface, so it includes the binding of all that stays. The merely adsorbed reagent may lie far lower, so a negative value doesn't show that the oxide is etched. Plane-wave PAW DFT, with no zero-point terms. Learned potentials proposed the structures, r²SCAN+rVV10 converged them, and any other method is a single point on those. RPBE has no dispersion term, so can put a state that dispersion binds, as it does a large adsorbed molecule, far too high. This sort of step hasn't been checked against measurements on surfaces. With two or more ligands on the atom, one search alone can miss a far lower form. "], "members": [{"member": "AlCl₃", "note": "[surface] + AlCl₃ → [converted surface, 1 Cl] + CoCl₂. HSE06-D3(BJ) and rev-vdW-DF2 are less sure here.", "r²SCAN+rVV10": -1.05, "HSE06-D3(BJ)": -1.23, "rev-vdW-DF2": -1.21, "RPBE": -1.07}, {"member": "BCl₃", "note": "[surface] + BCl₃ → [converted surface, 1 Cl] + CoCl₂. HSE06-D3(BJ) and rev-vdW-DF2 are less sure here.", "r²SCAN+rVV10": -0.67, "HSE06-D3(BJ)": -0.55, "rev-vdW-DF2": -1.28, "RPBE": -1.34}, {"member": "HfCl₄", "note": "[surface] + HfCl₄ → [converted surface, 2 Cl] + CoCl₂. HSE06-D3(BJ) and rev-vdW-DF2 are less sure here.", "r²SCAN+rVV10": -1.76, "HSE06-D3(BJ)": -1.94, "rev-vdW-DF2": -1.74, "RPBE": -0.97}, {"member": "NbCl₅", "note": "[surface] + NbCl₅ → [converted surface, 3 Cl] + CoCl₂. HSE06-D3(BJ) and rev-vdW-DF2 are less sure here.", "r²SCAN+rVV10": -2.5, "HSE06-D3(BJ)": -2.58, "rev-vdW-DF2": -2.76, "RPBE": -2.08}, {"member": "SiCl₄", "note": "[surface] + SiCl₄ → [converted surface, 2 Cl] + CoCl₂. HSE06-D3(BJ) and rev-vdW-DF2 are less sure here.", "r²SCAN+rVV10": -1.31, "HSE06-D3(BJ)": -1.47, "rev-vdW-DF2": -2.0, "RPBE": -1.59}, {"member": "TaCl₅", "note": "[surface] + TaCl₅ → [converted surface, 3 Cl] + CoCl₂. HSE06-D3(BJ) and rev-vdW-DF2 are less sure here. Its own record lists a doubt.", "r²SCAN+rVV10": -2.67, "HSE06-D3(BJ)": -2.79, "rev-vdW-DF2": -2.69, "RPBE": -2.07}, {"member": "TiCl₄", "note": "[surface] + TiCl₄ → [converted surface, 2 Cl] + CoCl₂. HSE06-D3(BJ) and rev-vdW-DF2 are less sure here. Its own record lists a doubt.", "r²SCAN+rVV10": -1.12, "HSE06-D3(BJ)": -1.35, "rev-vdW-DF2": -1.22, "RPBE": -0.73}, {"member": "WCl₆", "note": "[surface] + WCl₆ → [converted surface, 4 Cl] + CoCl₂. HSE06-D3(BJ) and rev-vdW-DF2 are less sure here.", "r²SCAN+rVV10": -3.63, "HSE06-D3(BJ)": -3.45, "rev-vdW-DF2": -3.89, "RPBE": -3.09}, {"member": "ZrCl₄", "note": "[surface] + ZrCl₄ → [converted surface, 2 Cl] + CoCl₂. HSE06-D3(BJ) and rev-vdW-DF2 are less sure here.", "r²SCAN+rVV10": -1.78, "HSE06-D3(BJ)": -1.97, "rev-vdW-DF2": -1.8, "RPBE": -1.0}], "agreement": {"margin": 0.03, "all methods but RPBE": {"on_each_member's_sign": {"agree": 9, "disagree": 0}, "on_each_pair's_order": {"agree": 29, "disagree": 5, "too_close_to_tell": 2}}, "all methods": {"on_each_member's_sign": {"agree": 9, "disagree": 0}, "on_each_pair's_order": {"agree": 25, "disagree": 10, "too_close_to_tell": 1}}, "HSE06-D3(BJ) against r²SCAN+rVV10": {"on_each_member's_sign": {"agree": 9, "disagree": 0}, "on_each_pair's_order": {"agree": 35, "disagree": 0, "too_close_to_tell": 1}, "mean_difference": -0.0933, "mean_absolute_difference_as_percent_of_the_mean_size": 8.7, "mean_absolute_difference_in_changes_between_members_as_percent_of_their_mean_size": 14.2}, "rev-vdW-DF2 against r²SCAN+rVV10": {"on_each_member's_sign": {"agree": 9, "disagree": 0}, "on_each_pair's_order": {"agree": 29, "disagree": 5, "too_close_to_tell": 2}, "mean_difference": -0.233, "mean_absolute_difference_as_percent_of_the_mean_size": 13.0, "mean_absolute_difference_in_changes_between_members_as_percent_of_their_mean_size": 26.3}, "RPBE against r²SCAN+rVV10": {"on_each_member's_sign": {"agree": 9, "disagree": 0}, "on_each_pair's_order": {"agree": 25, "disagree": 9, "too_close_to_tell": 2}, "mean_difference": 0.283, "mean_absolute_difference_as_percent_of_the_mean_size": 27.2, "mean_absolute_difference_in_changes_between_members_as_percent_of_their_mean_size": 52.2}}}]}